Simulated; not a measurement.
{"material": "P-43m Cu₃VSe₄(110) on Ia-3 Y₂O₃(110)", "family": "junctions of semiconductors and insulators", "design": {"substrate": "Y2O3", "film": "Cu3VSe4", "fit": 1}, "method": "One abrupt interface between two stoichiometric slabs in vacuum, at 0 K, with the film strained to the substrate. Indices are on the axes of each space group's standard setting. Each crystal was relaxed beforehand in r²SCAN+rVV10 in VASP. The learned potential PET-MAD ranked its faces and endings, and with D3 chose the arrangement, and but for magnetic metals and some other magnets set the film's thinning and inner displacements and each slab's far face, which DFT holds as they are. r²SCAN+rVV10 in our DFT code (PAW, 480 eV, dipole correction) relaxed up to 6 Å on each side of the interface, and the same atoms of each slab alone, for up to three pairs of endings. The values are those of the pair with the highest work of separation less the cost of its two cuts, which is the potential's less what the bare slabs gain in DFT. That pair's bare film is then compared, by its shape, with a table, made once beforehand, of the substrates that this library's calculations relaxed for the same cut of its face. Here the most like of them lies clearly above the lowest in a cell that tiles this one, of those with no more paired anions. So the film is also started from that lowest slab, strained to fit, and relaxed and run in the same way as the search's. It ends 0.15 J/m² lower, so the work of separation, the film's bare levels and the dipole are that film's. The field that carries the film's band edges to the interface in the joined cell is still fitted with the search's own film. Band edges are those of the unstrained bulk crystals in HSE06, plus any spin–orbit shift, lined up by the atoms' potentials in each slab's middle, and followed to the interface along any field there. The spin–orbit shifts of Y₂O₃ and Cu₃VSe₄ are from r²SCAN in VASP.", "check_against_measurements": {"summary": "The valence offsets were compared with published measurements on 103 pairs, whatever face was measured, and the conduction offsets on 40, many of them derived from measured gaps. They were 0.91 and 0.93 eV off (root mean square). Half of the valence offsets were within 0.38 eV, but 19 missed by over 1 eV, and the worst by 3.9 eV. Sorted afterwards, those with a face that is said to be made neutral by a partly filled plane, or with a warning of a field, did no better than predicting no change, and those with a gap of over 6 eV were about 1.2 eV off. The work and the dipole are unchecked. About a fifth of the library was added after this comparison: most of its magnets, ordered alloys and semimetals, every crystal of over 24 atoms, and those with Pr, Nd or a noble gas.", "properties": {"valence offset": {"bar": "missed, with a mean error in a change of 0.92 eV, against a bar of 0.35 and 1.76 for predicting no change", "least_change_taken_as_resolved": "0.95 eV"}, "conduction offset": {"bar": "missed, with a mean error in a change of 0.70 eV, against a bar of 0.35 and 1.42 for predicting no change", "least_change_taken_as_resolved": "0.95 eV"}}}, "warnings": ["Only those faces of Y₂O₃ that have small cells were tried, so it may have one of lower energy.", "Nothing tests how far the two crystals would react in time, or whether this interface could be grown. Other faces, endings or oxygen contents can give very different values."], "caution": "Some of these results are doubtful; see the notes after them.", "substrate": {"formula": "Y2O3", "space_group": "Ia-3", "lattice_lengths_A": [10.585, 10.585, 10.585], "face": "(110)", "cells_in_the_ending": 1, "outer_planes_before_relaxing": "Y₃O₃, YO₃ at 0.4 Å, YO₃ at 1.9 Å, Y₃O₂ at 2.2 Å", "on_the_relaxed_bare_face": "each element's outermost atom lies at a depth of 0.0 Å for O and 0.1 Å for Y", "hse06_gap_eV": 5.68, "r2scan_rvv10_gap_without_spin_orbit_coupling_eV": 4.61, "spin_orbit_coupling_included": true, "bare_ionisation_energy_eV": 5.92, "bare_electron_affinity_eV": 0.25}, "film": {"formula": "Cu3VSe4", "space_group": "P-43m", "lattice_lengths_A": [5.546, 5.546, 5.546], "face": "(110)", "cells_in_the_ending": 1, "outer_planes_before_relaxing": "CuSe, CuVSe₂ at 2.0 Å (the cut goes through a plane of Cu₂Se₂, and leaves it partly filled, with CuSe)", "on_the_relaxed_bare_face": "each element's outermost atom lies at a depth of 0.0 Å for Se, 1.8 Å for Cu and 1.9 Å for V", "note": "The lattice lengths are the unstrained crystal's, and the bare levels the strained film's.", "hse06_gap_eV": 1.7, "r2scan_rvv10_gap_without_spin_orbit_coupling_eV": 0.99, "spin_orbit_coupling_included": true, "bare_ionisation_energy_eV": 6.67, "bare_electron_affinity_eV": 4.98}, "fit": "2 cells of Cu₃VSe₄(110) on 1 of Y₂O₃(110), with [1-1-1] along [1-1-1], in 79.2 Å² and 196 atoms; the film is strained by −4.6% and −4.6% in the plane and +3.9% along its normal", "values": {"valence_offset_eV": 2.25, "conduction_offset_eV": -1.73, "work_of_separation_J_per_m2": 0.88, "shortest_distance_across_A": 1.86, "interface_dipole_eV": 3.0, "alignment": "straddling (type I), with the lower conduction edge in Cu₃VSe₄ and the higher valence edge in Cu₃VSe₄"}, "standard_errors": {"valence_offset_eV": 0.02, "conduction_offset_eV": 0.02, "work_of_separation_J_per_m2": 0.02, "shortest_distance_across_A": 0.01, "interface_dipole_eV": 0.11}, "definitions": {"valence_offset_eV": "The film's valence edge less the substrate's.", "conduction_offset_eV": "The film's conduction edge less the substrate's.", "work_of_separation_J_per_m2": "The energy to part the interface into two relaxed slabs, with the film still strained.", "shortest_distance_across_A": "The shortest distance between an atom of the substrate and one of the film.", "interface_dipole_eV": "How far joining raises the film's levels against the substrate's, from where a common vacuum level puts them.", "standard_errors": "Rough allowances for tied endings or joined cells, a field in a slab, charge in r²SCAN's bands or a semimetal's gap on the k-mesh. They aren't statistical, and leave out the method's own error."}, "search": ["the learned potential PET-MAD, with D3's dispersion, relaxed 64 placings of 2 pairs of endings, and has a work of separation of 1.10 J/m² for this one, against its own bare slabs", "Y₂O₃ ends, before relaxing and in one cell of its face, in Y₃O₃, YO₃ at 0.4 Å, YO₃ at 1.9 Å, Y₃O₂ at 2.2 Å", "Cu₃VSe₄ ends, before relaxing and in one cell of its face, in CuSe, CuVSe₂ at 2.0 Å (the cut goes through a plane of Cu₂Se₂, and leaves it partly filled, with CuSe)"], "other_endings": ["with Y₂O₃ ending in YO₃, Y₃O₂ at 0.4 Å, O at 0.6 Å, Y₃O₃ at 2.1 Å, the search's own cells rank 0.05 J/m² behind in the same DFT, and that pair was taken no further", "another pair of endings ties with the first, in this ranking or in the potential's alone, so its values could have come first"], "bonding": "shortest distance across 1.86 Å (Cu–O, the film's atom first); contacts within 1.17 times their covalent radii and 0.7 Å of both atoms' shortest: Cu–O 3.8 per nm² at 1.86–2.13 Å, Se–Y 2.5 per nm² at 2.83–2.98 Å", "structure": {"cell_A": [[9.167, 0.0, 0.0], [-3.056, 8.643, 0.0], [0.0, 0.0, 57.6]], "symbols": "O Y O O Y Y O O Y O Y O O O Y Y O O O Y O Y O O Y Y O O Y O Y O O O Y Y O O O Y O Y O O Y Y O O Y O Y O O O Y Y O O O Y O Y O O Y Y O O Y O Y O O O Y Y O O O Y O Y O O Y Y O O Y O Y O O O Y Y O O O Y Cu Se Cu V Se Se Se Cu Cu Se Cu V Se Se Se Cu Cu Se Cu V Se Se Se Cu Cu Se Cu V Se Se Se Cu Cu Se Cu V Se Se Se Cu Cu Se Cu V Se Se Se Cu Cu Se Cu V Se Se Se Cu Cu Se Cu V Se Se Se Cu Cu Se Cu V Se Se Se Cu Cu Se Cu V Se Se Se Cu Cu Se Cu V Se Se Se Cu Cu Se Cu V Se Se Se Cu", "substrate_atoms": 100, "positions_from_the_learned_potential_A": [[0.86, 4.26, 7.23], [4.31, 0.22, 7.42], [3.83, 2.34, 7.29], [6.65, 5.92, 7.45], [1.54, 2.23, 7.6], [4.61, 6.53, 7.63], [2.45, 6.98, 7.49], [-0.66, 1.96, 7.8], [-1.24, 4.17, 7.77], [2.27, 0.02, 7.84], [1.72, 5.35, 8.94], [5.25, 7.83, 9.17], [5.25, 0.82, 9.24], [4.04, 5.23, 9.22], [4.41, 3.0, 9.33], [-1.72, 7.27, 9.25], [6.6, 3.38, 9.47], [2.09, 3.11, 9.52], [-0.47, 5.4, 9.47], [7.48, 1.26, 9.58], [-0.73, 8.54, 10.89], [4.38, 6.63, 11.01], [2.06, 6.44, 10.96], [-0.46, 2.31, 11.15], [-1.51, 4.33, 11.22], [4.58, 0.0, 11.24], [6.59, 6.34, 11.29], [4.05, 2.21, 11.46], [1.74, 2.03, 11.46], [6.85, 0.08, 11.55], [-1.33, 7.42, 12.85], [6.58, 3.24, 12.93], [4.05, 5.59, 12.93], [-0.47, 5.26, 13.01], [1.73, 5.68, 13.09], [7.84, 1.36, 13.09], [2.06, 3.47, 13.17], [0.86, 7.84, 13.24], [0.86, 0.81, 13.25], [4.38, 3.38, 13.33], [3.92, 8.64, 14.64], [7.44, 4.46, 14.72], [-2.33, 6.71, 14.72], [3.78, 1.84, 14.88], [4.58, 6.48, 14.96], [1.53, 2.16, 14.96], [-0.73, 2.48, 15.04], [2.33, 6.25, 15.2], [1.73, 8.5, 15.2], [5.25, 4.33, 15.28], [7.84, 0.94, 16.59], [2.19, 3.52, 16.67], [-0.86, 5.12, 16.68], [0.99, 0.85, 16.75], [-1.73, 7.28, 16.83], [4.38, 2.96, 16.83], [0.47, 7.7, 16.91], [5.12, 7.38, 16.99], [5.64, 1.08, 17.0], [1.33, 5.54, 17.07], [5.38, 4.23, 18.38], [1.33, 2.3, 18.46], [8.17, 2.12, 18.46], [2.58, 6.62, 18.62], [4.58, 0.0, 18.7], [-1.53, 4.32, 18.7], [3.53, 2.02, 18.78], [-2.06, 6.52, 18.94], [4.78, 6.34, 18.95], [0.73, 4.41, 19.02], [4.79, 3.11, 20.33], [0.45, 7.55, 20.41], [1.0, 1.24, 20.42], [5.63, 0.94, 20.5], [7.82, 1.36, 20.56], [1.74, 5.67, 20.56], [5.11, 7.78, 20.66], [6.99, 3.54, 20.72], [3.93, 5.14, 20.75], [-1.74, 7.69, 20.8], [0.92, 4.27, 22.13], [4.37, 0.13, 22.21], [3.74, 2.4, 22.18], [6.81, 6.21, 22.41], [1.51, 2.13, 22.45], [4.56, 6.48, 22.5], [2.32, 6.8, 22.51], [8.44, 1.88, 22.66], [-1.33, 4.21, 22.72], [-0.89, 8.62, 22.85], [1.72, 5.24, 24.01], [5.26, 7.86, 24.2], [5.22, 0.89, 24.05], [4.0, 5.2, 24.27], [4.41, 2.98, 24.24], [-1.73, 7.23, 24.25], [6.51, 3.31, 24.1], [2.15, 3.01, 24.42], [-0.41, 5.59, 24.3], [7.28, 1.2, 24.37], [4.58, 0.22, 49.84], [2.4, 0.63, 50.37], [4.64, 3.83, 48.46], [3.1, 1.68, 48.37], [5.52, 1.62, 48.29], [5.32, 8.12, 48.44], [2.31, 0.58, 46.46], [4.72, 7.17, 46.35], [4.66, 0.63, 46.31], [2.36, 7.05, 46.23], [7.69, 1.65, 44.28], [3.11, 8.12, 44.28], [5.46, 8.1, 44.28], [5.34, 1.67, 44.28], [2.36, 7.04, 42.33], [4.7, 0.63, 42.24], [4.7, 7.12, 42.25], [2.36, 0.56, 42.16], [4.63, 3.82, 40.21], [3.11, 1.63, 40.21], [5.46, 1.62, 40.21], [5.34, 8.16, 40.21], [2.36, 0.56, 38.26], [4.7, 7.12, 38.17], [4.7, 0.64, 38.17], [2.36, 7.04, 38.09], [7.69, 1.65, 36.13], [3.11, 8.12, 36.13], [5.46, 8.1, 36.13], [5.34, 1.67, 36.13], [2.36, 7.04, 34.18], [4.7, 0.63, 34.09], [4.7, 7.12, 34.1], [2.36, 0.56, 34.01], [4.63, 3.82, 32.06], [3.11, 1.63, 32.06], [5.46, 1.62, 32.06], [5.34, 8.16, 32.06], [2.38, 0.54, 30.11], [4.73, 7.17, 29.92], [4.74, 0.77, 29.94], [2.35, 7.15, 29.9], [7.8, 1.49, 27.98], [3.0, 8.15, 27.89], [5.32, 7.82, 27.63], [5.41, 1.72, 27.85], [1.83, 7.35, 26.08], [4.12, 6.82, 25.61], [-1.53, 4.54, 49.84], [5.46, 4.96, 50.37], [-1.47, 8.15, 48.46], [6.16, 6.0, 48.37], [-0.59, 5.94, 48.29], [2.27, 3.8, 48.44], [5.37, 4.9, 46.46], [1.66, 2.85, 46.35], [-1.45, 4.96, 46.31], [-0.7, 2.72, 46.23], [1.57, 5.98, 44.28], [0.05, 3.8, 44.28], [2.4, 3.78, 44.28], [-0.77, 6.0, 44.28], [-0.7, 2.72, 42.33], [-1.41, 4.96, 42.24], [1.65, 2.8, 42.25], [5.41, 4.88, 42.16], [-1.48, 8.14, 40.21], [6.17, 5.96, 40.21], [-0.65, 5.94, 40.21], [2.29, 3.83, 40.21], [5.41, 4.88, 38.26], [1.65, 2.8, 38.17], [-1.41, 4.96, 38.17], [-0.7, 2.72, 38.09], [1.57, 5.98, 36.13], [0.05, 3.8, 36.13], [2.4, 3.78, 36.13], [-0.77, 6.0, 36.13], [-0.7, 2.72, 34.18], [-1.41, 4.96, 34.09], [1.65, 2.8, 34.1], [5.41, 4.88, 34.01], [-1.48, 8.14, 32.06], [6.17, 5.96, 32.06], [-0.65, 5.94, 32.06], [2.29, 3.83, 32.06], [5.38, 4.9, 30.12], [1.6, 2.74, 30.1], [-1.44, 4.9, 30.08], [-0.74, 2.62, 30.0], [1.44, 6.03, 28.01], [0.07, 3.79, 28.16], [2.45, 3.89, 28.21], [-0.9, 5.87, 27.99], [-0.57, 2.83, 26.22], [1.76, 3.04, 26.22]], "relaxed_positions_A": [[0.86, 4.26, 7.23], [4.31, 0.22, 7.42], [3.83, 2.34, 7.29], [6.65, 5.92, 7.45], [1.54, 2.23, 7.6], [4.61, 6.53, 7.63], [2.45, 6.98, 7.49], [-0.66, 1.96, 7.8], [-1.24, 4.17, 7.77], [2.27, 0.02, 7.84], [1.72, 5.35, 8.94], [5.25, 7.83, 9.17], [5.25, 0.82, 9.24], [4.04, 5.23, 9.22], [4.41, 3.0, 9.33], [-1.72, 7.27, 9.25], [6.6, 3.38, 9.47], [2.09, 3.11, 9.52], [-0.47, 5.4, 9.47], [7.48, 1.26, 9.58], [-0.73, 8.54, 10.89], [4.38, 6.63, 11.01], [2.06, 6.44, 10.96], [-0.46, 2.31, 11.15], [-1.51, 4.33, 11.22], [4.58, 0.0, 11.24], [6.59, 6.34, 11.29], [4.05, 2.21, 11.46], [1.74, 2.03, 11.46], [6.85, 0.08, 11.55], [-1.33, 7.42, 12.85], [6.58, 3.24, 12.93], [4.05, 5.59, 12.93], [-0.47, 5.26, 13.01], [1.73, 5.68, 13.09], [7.84, 1.36, 13.09], [2.06, 3.47, 13.17], [0.86, 7.84, 13.24], [0.86, 0.81, 13.25], [4.38, 3.38, 13.33], [3.92, 8.64, 14.64], [7.44, 4.46, 14.72], [-2.33, 6.71, 14.72], [3.78, 1.84, 14.88], [4.58, 6.48, 14.96], [1.53, 2.16, 14.96], [-0.73, 2.48, 15.04], [2.33, 6.25, 15.2], [1.73, 8.5, 15.2], [5.25, 4.33, 15.28], [7.84, 0.94, 16.59], [2.19, 3.52, 16.67], [-0.86, 5.12, 16.68], [0.99, 0.85, 16.75], [-1.73, 7.28, 16.83], [4.38, 2.96, 16.83], [0.47, 7.7, 16.91], [5.12, 7.38, 16.99], [5.64, 1.08, 17.0], [1.33, 5.54, 17.07], [5.38, 4.23, 18.38], [1.33, 2.3, 18.46], [8.17, 2.12, 18.46], [2.58, 6.62, 18.62], [4.58, 0.0, 18.7], [-1.53, 4.32, 18.7], [3.53, 2.02, 18.78], [-2.06, 6.52, 18.94], [4.78, 6.34, 18.95], [0.73, 4.41, 19.02], [4.79, 3.11, 20.34], [0.45, 7.55, 20.4], [1.0, 1.24, 20.41], [5.63, 0.94, 20.5], [7.83, 1.36, 20.56], [1.74, 5.68, 20.56], [5.11, 7.79, 20.65], [6.99, 3.54, 20.72], [3.93, 5.14, 20.74], [-1.75, 7.7, 20.8], [0.93, 4.28, 22.13], [4.36, 0.13, 22.21], [3.74, 2.4, 22.17], [6.8, 6.2, 22.4], [1.51, 2.13, 22.44], [4.55, 6.48, 22.49], [2.32, 6.8, 22.5], [8.44, 1.89, 22.66], [-1.33, 4.21, 22.72], [-0.89, 8.62, 22.84], [1.71, 5.24, 24.01], [5.26, 7.87, 24.19], [5.22, 0.89, 24.04], [3.99, 5.2, 24.25], [4.39, 2.98, 24.24], [-1.75, 7.24, 24.24], [6.5, 3.31, 24.09], [2.14, 2.99, 24.42], [-0.41, 5.61, 24.28], [7.27, 1.2, 24.37], [4.6, 0.23, 49.84], [2.42, 0.64, 50.37], [4.66, 3.84, 48.46], [3.12, 1.68, 48.37], [5.54, 1.62, 48.29], [5.34, 8.13, 48.44], [2.33, 0.58, 46.46], [4.74, 7.18, 46.35], [4.68, 0.64, 46.3], [2.37, 7.05, 46.23], [7.7, 1.66, 44.28], [3.13, 8.12, 44.28], [5.48, 8.1, 44.28], [5.36, 1.68, 44.28], [2.38, 7.05, 42.33], [4.72, 0.64, 42.24], [4.72, 7.12, 42.25], [2.37, 0.57, 42.16], [4.65, 3.82, 40.21], [3.13, 1.64, 40.21], [5.48, 1.62, 40.21], [5.36, 8.16, 40.21], [2.38, 0.56, 38.26], [4.72, 7.12, 38.16], [4.72, 0.64, 38.17], [2.37, 7.05, 38.08], [7.7, 1.66, 36.13], [3.13, 8.12, 36.13], [5.48, 8.1, 36.13], [5.36, 1.68, 36.13], [2.38, 7.05, 34.18], [4.72, 0.64, 34.09], [4.72, 7.12, 34.1], [2.37, 0.57, 34.01], [4.65, 3.82, 32.06], [3.13, 1.64, 32.06], [5.48, 1.62, 32.06], [5.36, 8.16, 32.06], [2.4, 0.54, 30.11], [4.73, 7.15, 29.92], [4.75, 0.74, 29.96], [2.37, 7.13, 29.92], [7.8, 1.5, 27.98], [3.02, 8.15, 27.91], [5.34, 7.82, 27.65], [5.43, 1.73, 27.89], [1.86, 7.35, 26.1], [4.12, 6.83, 25.63], [-1.51, 4.55, 49.84], [5.48, 4.96, 50.37], [-1.45, 8.16, 48.46], [6.18, 6.0, 48.37], [-0.57, 5.95, 48.29], [2.29, 3.8, 48.44], [5.39, 4.9, 46.46], [1.68, 2.85, 46.35], [-1.43, 4.96, 46.3], [-0.68, 2.73, 46.23], [1.59, 5.98, 44.28], [0.07, 3.8, 44.28], [2.42, 3.78, 44.28], [-0.75, 6.0, 44.28], [-0.68, 2.72, 42.33], [-1.39, 4.96, 42.24], [1.67, 2.8, 42.25], [5.43, 4.89, 42.16], [-1.46, 8.14, 40.21], [6.19, 5.96, 40.21], [-0.63, 5.94, 40.21], [2.3, 3.84, 40.21], [5.43, 4.89, 38.26], [1.66, 2.8, 38.16], [-1.39, 4.96, 38.17], [-0.68, 2.73, 38.08], [1.59, 5.98, 36.13], [0.07, 3.8, 36.13], [2.42, 3.78, 36.13], [-0.75, 6.0, 36.13], [-0.68, 2.72, 34.18], [-1.39, 4.96, 34.09], [1.67, 2.8, 34.1], [5.43, 4.89, 34.01], [-1.46, 8.14, 32.06], [6.19, 5.96, 32.06], [-0.63, 5.94, 32.06], [2.3, 3.84, 32.06], [5.4, 4.89, 30.12], [1.63, 2.75, 30.09], [-1.43, 4.86, 30.1], [-0.71, 2.6, 30.01], [1.48, 6.03, 28.03], [0.1, 3.8, 28.17], [2.49, 3.88, 28.17], [-0.86, 5.89, 28.06], [-0.6, 2.9, 26.23], [1.72, 2.99, 26.23]], "largest_force_eV_per_A": 0.049}, "notes_on_the_results": {"warnings": ["In the slab of Cu₃VSe₄, the elements' potentials have shifted from the bulk's by amounts that differ by 0.31 eV, and their mean places its edges.", "Alone, the slab of Cu₃VSe₄ has states deep in its gap, as a face that isn't fully reconstructed does. Its bare levels, the dipole and the work may therefore be far from a real surface's, and so may the line-up where the crystals hardly bond.", "Alone, the slab of Cu₃VSe₄ has rearranged, moving an atom of Cu by 3.7 Å. Its bare levels are that slab's, and the work is measured against it.", "The joined cell is the search's own, and wasn't started again from the lower bare film, so it may not be the lowest. A lower one would have a higher work, and could have another line-up and dipole.", "The comparison with measurements had each search's own bare slabs and joined cell, so it doesn't test a work that is found this way."]}, "run_times": ["structure search with the learned potential PET-MAD and D3 (196 atoms): 439 s on 16 vCPUs (Intel Xeon).", "r²SCAN+rVV10 potentials and edges of a bulk crystal in our DFT code, 2 runs (8 to 40 atoms): 6 to 9 s each on 16 vCPUs (AMD EPYC, Intel Xeon).", "HSE06 band edges of a bulk crystal in our DFT code (40 atoms): 12 s on 60 vCPUs (AMD EPYC).", "HSE06 band edges of a bulk crystal in our DFT code (8 atoms): 11 s on 16 vCPUs (Intel Xeon).", "r²SCAN+rVV10 relaxation of a slab in our DFT code, 5 runs (96 to 196 atoms): 47 to 1,002 s each on 16 vCPUs (AMD EPYC).", "r²SCAN+rVV10 single point of a slab in our DFT code, 2 runs (196 atoms): 718 to 950 s each on 60 vCPUs (Intel Xeon).", "r²SCAN+rVV10 single point of a slab in our DFT code, 3 runs (96 to 100 atoms): 73 to 195 s each on 16 vCPUs (AMD EPYC).", "r²SCAN+rVV10 relaxation of the film that starts from the table's slab in our DFT code (96 atoms): 486 s on 16 vCPUs (Intel Xeon).", "r²SCAN+rVV10 single point of the film that starts from the table's slab in our DFT code (96 atoms): 485 s on 16 vCPUs (Intel Xeon).", "HSE06 band edges of Y₂O₃, at listed points and over the zone, in our DFT code (40 atoms): 21 s on 16 vCPUs (AMD EPYC).", "HSE06 band edges of Cu₃VSe₄, at listed points and over the zone, in our DFT code (8 atoms): 19 s on 16 vCPUs (AMD EPYC)."]}